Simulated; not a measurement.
{"material": "I-42d ZnSiAs₂(110) on I4/mmm Ca₄Sb₂O(001)", "family": "junctions of semiconductors and insulators", "design": {"substrate": "Ca4Sb2O", "film": "ZnSiAs2", "fit": 1}, "method": "One abrupt interface between two stoichiometric slabs in vacuum, at 0 K, with the film strained to the substrate. Indices are on the axes of each space group's standard setting. Each crystal was relaxed beforehand in r²SCAN+rVV10 in VASP. The learned potential PET-MAD ranked its faces and endings, and with D3 chose the arrangement, and but for magnetic metals and some other magnets set the film's thinning and inner displacements and each slab's far face, which DFT holds as they are. r²SCAN+rVV10 in our DFT code (PAW, 480 eV, dipole correction) relaxed up to 6 Å on each side of the interface, and the same atoms of each slab alone, for up to three pairs of endings. The values are those of the pair with the highest work of separation less the cost of its two cuts, which is the potential's less what the bare slabs gain in DFT. Band edges are those of the unstrained bulk crystals in HSE06, plus any spin–orbit shift from r²SCAN in VASP, lined up by the atoms' potentials in each slab's middle, and followed to the interface along any field there.", "check_against_measurements": {"summary": "The valence offsets were compared with published measurements on 103 pairs, whatever face was measured, and the conduction offsets on 40, many of them derived from measured gaps. They were 0.91 and 0.93 eV off (root mean square). Half of the valence offsets were within 0.38 eV, but 19 missed by over 1 eV, and the worst by 3.9 eV. Sorted afterwards, those with a face that is said to be made neutral by a partly filled plane, or with a warning of a field, did no better than predicting no change, and those with a gap of over 6 eV were about 1.2 eV off. The work and the dipole are unchecked. About a fifth of the library was added after this comparison: most of its magnets, ordered alloys and semimetals, every crystal of over 24 atoms, and those with Pr, Nd or a noble gas.", "properties": {"valence offset": {"bar": "missed, with a mean error in a change of 0.92 eV, against a bar of 0.35 and 1.76 for predicting no change", "least_change_taken_as_resolved": "0.95 eV"}, "conduction offset": {"bar": "missed, with a mean error in a change of 0.70 eV, against a bar of 0.35 and 1.42 for predicting no change", "least_change_taken_as_resolved": "0.95 eV"}}}, "known_limit": "Our DFT code often warns that a k-mesh, which is shifted off Γ, lacks the crystal's symmetry. For 107 bulk crystals with that warning, the HSE06 gaps were within 0.1 eV of VASP's. Its effect on the slabs is untested.", "warnings": ["Nothing tests how far the two crystals would react in time, or whether this interface could be grown. Other faces, endings or oxygen contents can give very different values."], "substrate": {"formula": "Ca4Sb2O", "space_group": "I4/mmm", "lattice_lengths_A": [4.679, 4.679, 16.253], "face": "(001)", "cells_in_the_ending": 1, "outer_planes_before_relaxing": "Ca, Sb at 0.4 Å, Ca₂O at 2.7 Å", "on_the_relaxed_bare_face": "each element's outermost atom lies at a depth of 0.0 Å for Ca, 0.2 Å for Sb and 2.5 Å for O", "hse06_gap_eV": 1.36, "r2scan_rvv10_gap_without_spin_orbit_coupling_eV": 1.24, "spin_orbit_coupling_included": true, "bare_ionisation_energy_eV": 4.02, "bare_electron_affinity_eV": 2.66}, "film": {"formula": "ZnSiAs2", "space_group": "I-42d", "lattice_lengths_A": [5.592, 5.592, 10.902], "face": "(110)", "cells_in_the_ending": 1, "outer_planes_before_relaxing": "ZnSiAs₂, ZnSiAs₂ at 2.0 Å", "on_the_relaxed_bare_face": "each element's outermost atom lies at a depth of 0.0 Å for As, 0.8 Å for Zn and 0.8 Å for Si", "note": "The lattice lengths are the unstrained crystal's, and the bare levels the strained film's.", "hse06_gap_eV": 1.69, "r2scan_rvv10_gap_without_spin_orbit_coupling_eV": 1.37, "spin_orbit_coupling_included": true, "bare_ionisation_energy_eV": 5.41, "bare_electron_affinity_eV": 3.72}, "fit": "3 cells of ZnSiAs₂(110) on 6 of Ca₄Sb₂O(001), with [1-11] along [1-10], in 131.4 Å² and 270 atoms; the film is strained by +3.6% and −2.0% in the plane and −0.3% along its normal", "values": {"valence_offset_eV": -0.4, "conduction_offset_eV": -0.07, "work_of_separation_J_per_m2": 0.55, "shortest_distance_across_A": 2.71, "interface_dipole_eV": 0.99, "alignment": "between types I and II, as the two conduction edges are nearly level"}, "standard_errors": {}, "definitions": {"valence_offset_eV": "The film's valence edge less the substrate's.", "conduction_offset_eV": "The film's conduction edge less the substrate's.", "work_of_separation_J_per_m2": "The energy to part the interface into two relaxed slabs, with the film still strained.", "shortest_distance_across_A": "The shortest distance between an atom of the substrate and one of the film.", "interface_dipole_eV": "How far joining raises the film's levels against the substrate's, from where a common vacuum level puts them."}, "search": ["the learned potential PET-MAD, with D3's dispersion, relaxed 32 placings, and has a work of separation of 0.61 J/m² for this one", "Ca₄Sb₂O ends, before relaxing and in one cell of its face, in Ca, Sb at 0.4 Å, Ca₂O at 2.7 Å", "ZnSiAs₂ ends, before relaxing and in one cell of its face, in ZnSiAs₂, ZnSiAs₂ at 2.0 Å"], "other_endings": [], "bonding": "shortest distance across 2.71 Å (Si–Sb, the film's atom first); contacts within 1.17 times their covalent radii and 0.7 Å of both atoms' shortest: Si–Sb 0.8 per nm² at 2.71 Å, As–Ca 3.8 per nm² at 2.84–3.07 Å, Zn–Sb 0.8 per nm² at 3.02 Å, Zn–Ca 1.5 per nm² at 3.41–3.42 Å", "structure": {"cell_A": [[4.679, 4.679, 0.0], [-14.037, 14.037, 0.0], [0.0, 0.0, 60.48]], "symbols": "Ca Sb Ca Ca O Sb Ca Ca Sb Ca Ca O Sb Ca Ca Sb Ca Ca O Sb Ca Ca Sb Ca Ca O Sb Ca Ca Sb Ca Ca O Sb Ca Ca Sb Ca Ca O Sb Ca Ca Sb Ca Ca O Sb Ca Ca Sb Ca Ca O Sb Ca Ca Sb Ca Ca O Sb Ca Ca Sb Ca Ca O Sb Ca Ca Sb Ca Ca O Sb Ca Ca Sb Ca Ca O Sb Ca Ca Sb Ca Ca O Sb Ca Ca Sb Ca Ca O Sb Ca Ca Sb Ca Ca O Sb Ca Ca Sb Ca Ca O Sb Ca Ca Sb Ca Ca O Sb Ca Ca Sb Ca Ca O Sb Ca As Zn Si As As Zn Si As As Zn Si As As Zn Si As As Zn Si As As Zn Si As As Zn Si As As Zn Si As As Zn Si As As Zn Si As As Zn Si As As Zn Si As As Zn Si As As Zn Si As As Zn Si As As Zn Si As As Zn Si As As Zn Si As As Zn Si As As Zn Si As As Zn Si As As Zn Si As As Zn Si As As Zn Si As As Zn Si As As Zn Si As As Zn Si As As Zn Si As As Zn Si As As Zn Si As As Zn Si As As Zn Si As As Zn Si As As Zn Si As As Zn Si As As Zn Si As", "substrate_atoms": 126, "positions_from_the_learned_potential_A": [[-4.68, 14.04, 7.19], [-7.02, 11.7, 7.43], [-7.02, 14.03, 9.72], [-4.68, 11.7, 9.72], [-4.68, 14.04, 9.66], [-7.02, 11.7, 11.99], [-4.68, 14.04, 12.41], [-7.02, 11.7, 15.16], [-4.68, 14.04, 15.59], [-4.68, 11.7, 17.85], [-7.02, 14.04, 17.85], [-7.02, 11.7, 17.85], [-4.68, 14.04, 20.11], [-7.02, 11.7, 20.54], [-9.36, 9.36, 23.29], [-7.02, 11.7, 23.71], [-7.0, 9.4, 26.03], [-9.36, 11.78, 26.02], [-9.31, 9.38, 26.11], [-6.92, 11.75, 28.41], [-9.41, 9.54, 28.62], [-9.36, 14.04, 7.19], [-7.02, 16.38, 7.43], [-11.7, 14.03, 9.72], [-9.36, 11.7, 9.72], [-9.36, 14.04, 9.66], [-7.02, 16.38, 11.99], [-9.36, 14.04, 12.41], [-11.7, 11.7, 15.16], [-9.36, 14.04, 15.59], [-9.36, 11.7, 17.85], [-11.7, 14.04, 17.85], [-7.02, 16.38, 17.85], [-9.36, 14.04, 20.11], [-7.02, 16.38, 20.54], [-9.36, 14.04, 23.29], [-7.02, 16.38, 23.71], [-7.02, 14.1, 26.02], [-9.35, 16.42, 25.95], [-9.33, 14.07, 25.83], [-11.7, 11.83, 28.23], [-9.42, 14.29, 28.83], [0.0, 9.36, 7.19], [-2.34, 7.02, 7.43], [-2.34, 9.35, 9.72], [0.0, 7.02, 9.72], [-0.0, 9.36, 9.66], [-2.34, 7.02, 11.99], [-0.0, 9.36, 12.41], [-2.34, 7.02, 15.16], [-0.0, 9.36, 15.59], [-0.0, 7.02, 17.85], [-2.34, 9.36, 17.85], [-2.34, 7.02, 17.85], [-0.0, 9.36, 20.11], [-2.34, 7.02, 20.54], [-4.68, 4.68, 23.29], [-2.34, 7.02, 23.71], [-2.35, 4.63, 25.91], [-4.67, 6.93, 25.99], [-0.04, 9.32, 25.72], [-2.39, 6.84, 28.23], [0.1, 9.07, 28.89], [-4.68, 9.36, 7.19], [-2.34, 11.7, 7.43], [-7.02, 9.35, 9.72], [-4.68, 7.02, 9.72], [-4.68, 9.36, 9.66], [-2.34, 11.7, 11.99], [-4.68, 9.36, 12.41], [-7.02, 7.02, 15.16], [-4.68, 9.36, 15.59], [-4.68, 7.02, 17.85], [-7.02, 9.36, 17.85], [-2.34, 11.7, 17.85], [-4.68, 9.36, 20.11], [-2.34, 11.7, 20.54], [-4.68, 9.36, 23.29], [-2.34, 11.7, 23.71], [-2.31, 9.25, 26.0], [-4.67, 11.71, 26.06], [-4.68, 9.34, 26.11], [-2.23, 11.48, 28.41], [-4.66, 9.31, 28.6], [-9.36, 18.72, 7.19], [2.34, 2.34, 7.43], [2.34, 4.68, 9.72], [-9.36, 16.38, 9.72], [-9.36, 18.71, 9.66], [2.34, 2.34, 11.99], [-9.36, 18.72, 12.41], [-11.7, 16.38, 15.16], [4.68, 4.68, 15.59], [-9.36, 16.38, 17.85], [2.34, 4.68, 17.85], [-11.7, 16.38, 17.85], [4.68, 4.68, 20.11], [2.34, 2.34, 20.54], [-14.04, 14.04, 23.29], [2.34, 2.34, 23.71], [-11.69, 14.08, 25.95], [-0.01, 2.36, 25.9], [0.0, 0.02, 25.85], [2.29, 2.44, 28.12], [-0.03, 0.11, 28.62], [0.0, 4.68, 7.19], [2.34, 7.02, 7.43], [-2.34, 4.68, 9.72], [0.0, 2.34, 9.72], [-0.0, 4.68, 9.66], [2.34, 7.02, 11.99], [-0.0, 4.68, 12.41], [-2.34, 2.34, 15.16], [-0.0, 4.68, 15.59], [-0.0, 2.34, 17.85], [-2.34, 4.68, 17.85], [2.34, 7.02, 17.85], [-0.0, 4.68, 20.11], [2.34, 7.02, 20.54], [0.0, 4.68, 23.29], [2.34, 7.02, 23.71], [2.31, 4.69, 25.9], [-0.02, 6.96, 25.91], [-0.03, 4.67, 25.66], [2.3, 6.98, 28.03], [-0.07, 4.55, 28.88], [-2.01, 10.34, 53.29], [-4.18, 9.64, 52.5], [-8.23, 10.49, 52.49], [-6.07, 11.21, 53.01], [-8.36, 8.68, 51.03], [-6.64, 6.84, 51.08], [-5.84, 12.42, 50.99], [-4.44, 7.86, 50.89], [-5.98, 11.03, 49.04], [-8.2, 10.06, 48.98], [-4.32, 9.27, 48.99], [-2.18, 10.25, 48.97], [-4.52, 7.9, 47.08], [-5.87, 12.39, 47.03], [-6.65, 6.93, 47.03], [-8.32, 8.66, 46.98], [-2.08, 10.22, 45.1], [-4.32, 9.27, 45.06], [-8.21, 10.05, 45.06], [-6.07, 11.02, 45.01], [-8.41, 8.68, 43.14], [-6.65, 6.93, 43.08], [-5.87, 12.39, 43.08], [-4.42, 7.88, 43.04], [-5.98, 11.0, 41.16], [-8.21, 10.05, 41.12], [-4.31, 9.27, 41.12], [-2.18, 10.24, 41.06], [-4.52, 7.9, 39.19], [-5.87, 12.39, 39.14], [-6.65, 6.93, 39.14], [-8.32, 8.66, 39.09], [-2.08, 10.22, 37.22], [-4.32, 9.27, 37.17], [-8.21, 10.05, 37.17], [-6.07, 11.02, 37.12], [-8.42, 8.6, 35.3], [-6.63, 6.87, 35.11], [-5.89, 12.35, 35.16], [-4.41, 7.89, 35.15], [-6.04, 10.95, 33.23], [-8.21, 9.86, 33.27], [-4.31, 9.28, 33.22], [-2.17, 10.27, 32.98], [-4.55, 8.04, 31.25], [-5.96, 12.33, 31.16], [-6.77, 7.15, 31.1], [-8.44, 8.75, 31.18], [1.11, 4.1, 53.29], [-1.06, 3.4, 52.5], [-0.43, 8.93, 52.49], [-2.95, 4.97, 53.01], [-0.56, 7.12, 51.03], [1.16, 5.28, 51.08], [-2.72, 6.18, 50.99], [-1.32, 1.62, 50.89], [-2.86, 4.79, 49.04], [-0.4, 8.5, 48.98], [-1.2, 3.03, 48.99], [0.94, 4.01, 48.97], [-1.4, 1.66, 47.08], [-2.75, 6.15, 47.03], [1.15, 5.37, 47.03], [-0.52, 7.11, 46.98], [1.04, 3.99, 45.1], [-1.2, 3.03, 45.06], [-0.41, 8.49, 45.06], [-2.96, 4.78, 45.01], [-0.62, 7.12, 43.14], [1.15, 5.37, 43.08], [-2.75, 6.15, 43.08], [-1.3, 1.65, 43.04], [-2.86, 4.77, 41.16], [-0.42, 8.49, 41.12], [-1.19, 3.03, 41.12], [0.94, 4.0, 41.06], [-1.4, 1.66, 39.19], [-2.75, 6.15, 39.14], [1.15, 5.37, 39.14], [-0.52, 7.11, 39.09], [1.04, 3.99, 37.22], [-1.2, 3.03, 37.17], [-0.41, 8.49, 37.17], [-2.96, 4.78, 37.12], [-0.6, 7.18, 35.24], [1.17, 5.44, 35.26], [-2.72, 6.16, 35.15], [-1.27, 1.7, 35.16], [-2.81, 4.85, 33.15], [-0.38, 8.55, 33.22], [-1.07, 3.13, 33.24], [1.06, 4.13, 33.24], [-1.19, 1.89, 31.25], [-2.5, 6.56, 31.23], [1.34, 5.48, 31.28], [-0.18, 7.26, 31.19], [-9.81, 11.9, 53.29], [-7.3, 15.88, 52.5], [2.68, 2.69, 52.49], [-9.19, 17.45, 53.01], [-11.48, 14.91, 51.03], [-9.76, 13.07, 51.08], [-13.64, 13.98, 50.99], [-7.56, 14.1, 50.89], [-9.09, 17.26, 49.04], [-11.32, 16.29, 48.98], [-7.44, 15.51, 48.99], [-9.97, 11.81, 48.97], [-7.63, 14.14, 47.08], [-13.67, 13.94, 47.03], [-9.77, 13.17, 47.03], [-11.44, 14.9, 46.98], [-9.88, 11.78, 45.1], [-7.43, 15.51, 45.06], [-11.33, 16.29, 45.06], [-9.19, 17.26, 45.01], [-11.53, 14.92, 43.14], [-9.77, 13.16, 43.08], [-13.67, 13.95, 43.08], [-7.54, 14.12, 43.04], [-9.1, 17.24, 41.16], [-11.33, 16.29, 41.12], [-7.43, 15.51, 41.12], [-9.97, 11.8, 41.06], [-7.63, 14.14, 39.19], [-13.67, 13.94, 39.14], [-9.77, 13.17, 39.14], [-11.44, 14.9, 39.09], [-9.88, 11.78, 37.22], [-7.43, 15.51, 37.17], [-11.33, 16.29, 37.17], [-9.19, 17.26, 37.12], [-11.53, 14.92, 35.25], [-9.8, 13.16, 35.23], [-13.68, 13.97, 35.23], [-7.57, 14.08, 35.2], [-9.13, 17.2, 33.35], [-11.39, 16.32, 33.23], [-7.46, 15.47, 33.29], [-9.96, 11.6, 33.33], [-7.72, 14.14, 31.35], [-13.47, 14.36, 31.88], [-9.83, 13.45, 31.99], [-11.29, 14.92, 31.13]], "relaxed_positions_A": [[-4.68, 14.04, 7.19], [-7.02, 11.7, 7.43], [-7.02, 14.03, 9.72], [-4.68, 11.7, 9.72], [-4.68, 14.04, 9.66], [-7.02, 11.7, 11.99], [-4.68, 14.04, 12.41], [-7.02, 11.7, 15.16], [-4.68, 14.04, 15.59], [-4.68, 11.7, 17.85], [-7.02, 14.04, 17.85], [-7.02, 11.7, 17.85], [-4.68, 14.04, 20.11], [-7.02, 11.7, 20.54], [-9.36, 9.36, 23.29], [-7.02, 11.7, 23.71], [-7.01, 9.4, 26.01], [-9.36, 11.77, 26.01], [-9.31, 9.37, 26.09], [-6.94, 11.75, 28.39], [-9.41, 9.53, 28.6], [-9.36, 14.04, 7.19], [-7.02, 16.38, 7.43], [-11.7, 14.03, 9.72], [-9.36, 11.7, 9.72], [-9.36, 14.04, 9.66], [-7.02, 16.38, 11.99], [-9.36, 14.04, 12.41], [-11.7, 11.7, 15.16], [-9.36, 14.04, 15.59], [-9.36, 11.7, 17.85], [-11.7, 14.04, 17.85], [-7.02, 16.38, 17.85], [-9.36, 14.04, 20.11], [-7.02, 16.38, 20.54], [-9.36, 14.04, 23.29], [-7.02, 16.38, 23.71], [-7.02, 14.1, 26.01], [-9.35, 16.4, 25.94], [-9.33, 14.07, 25.87], [-11.69, 11.8, 28.21], [-9.38, 14.27, 28.81], [0.0, 9.36, 7.19], [-2.34, 7.02, 7.43], [-2.34, 9.35, 9.72], [0.0, 7.02, 9.72], [-0.0, 9.36, 9.66], [-2.34, 7.02, 11.99], [0.0, 9.36, 12.41], [-2.34, 7.02, 15.16], [0.0, 9.36, 15.59], [0.0, 7.02, 17.85], [-2.34, 9.36, 17.85], [-2.34, 7.02, 17.85], [0.0, 9.36, 20.11], [-2.34, 7.02, 20.54], [-4.68, 4.68, 23.29], [-2.34, 7.02, 23.71], [-2.34, 4.62, 25.9], [-4.68, 6.95, 25.99], [-0.03, 9.32, 25.88], [-2.39, 6.85, 28.24], [0.11, 9.12, 28.67], [-4.68, 9.36, 7.19], [-2.34, 11.7, 7.43], [-7.02, 9.35, 9.72], [-4.68, 7.02, 9.72], [-4.68, 9.36, 9.66], [-2.34, 11.7, 11.99], [-4.68, 9.36, 12.41], [-7.02, 7.02, 15.16], [-4.68, 9.36, 15.59], [-4.68, 7.02, 17.85], [-7.02, 9.36, 17.85], [-2.34, 11.7, 17.85], [-4.68, 9.36, 20.11], [-2.34, 11.7, 20.54], [-4.68, 9.36, 23.29], [-2.34, 11.7, 23.71], [-2.34, 9.27, 26.0], [-4.68, 11.72, 26.04], [-4.68, 9.34, 26.11], [-2.25, 11.49, 28.39], [-4.7, 9.35, 28.61], [-9.36, 18.72, 7.19], [2.34, 2.34, 7.43], [2.34, 4.68, 9.72], [-9.36, 16.38, 9.72], [-9.36, 18.71, 9.66], [2.34, 2.34, 11.99], [-9.36, 18.72, 12.41], [-11.7, 16.38, 15.16], [4.68, 4.68, 15.59], [-9.36, 16.38, 17.85], [2.34, 4.68, 17.85], [-11.7, 16.38, 17.85], [4.68, 4.68, 20.11], [2.34, 2.34, 20.54], [-14.04, 14.04, 23.29], [2.34, 2.34, 23.71], [-11.67, 14.07, 25.95], [-0.01, 2.36, 25.9], [0.01, 0.01, 25.97], [2.28, 2.45, 28.16], [-0.0, 0.07, 28.48], [0.0, 4.68, 7.19], [2.34, 7.02, 7.43], [-2.34, 4.68, 9.72], [0.0, 2.34, 9.72], [-0.0, 4.68, 9.66], [2.34, 7.02, 11.99], [0.0, 4.68, 12.41], [-2.34, 2.34, 15.16], [0.0, 4.68, 15.59], [0.0, 2.34, 17.85], [-2.34, 4.68, 17.85], [2.34, 7.02, 17.85], [0.0, 4.68, 20.11], [2.34, 7.02, 20.54], [0.0, 4.68, 23.29], [2.34, 7.02, 23.71], [2.32, 4.69, 25.9], [-0.0, 6.96, 25.91], [-0.02, 4.67, 25.75], [2.32, 6.98, 28.04], [-0.06, 4.62, 28.78], [-2.04, 10.34, 53.29], [-4.22, 9.64, 52.51], [-8.27, 10.49, 52.5], [-6.1, 11.21, 53.01], [-8.4, 8.68, 51.04], [-6.67, 6.84, 51.08], [-5.88, 12.42, 50.99], [-4.48, 7.86, 50.9], [-6.01, 11.03, 49.05], [-8.24, 10.06, 48.99], [-4.36, 9.27, 49.0], [-2.21, 10.25, 48.97], [-4.55, 7.9, 47.09], [-5.91, 12.39, 47.03], [-6.69, 6.93, 47.03], [-8.36, 8.66, 46.99], [-2.12, 10.22, 45.11], [-4.35, 9.27, 45.07], [-8.25, 10.05, 45.07], [-6.11, 11.02, 45.01], [-8.45, 8.68, 43.14], [-6.69, 6.93, 43.09], [-5.91, 12.39, 43.09], [-4.46, 7.88, 43.04], [-6.02, 11.0, 41.17], [-8.25, 10.05, 41.12], [-4.35, 9.27, 41.12], [-2.21, 10.24, 41.07], [-4.55, 7.9, 39.2], [-5.91, 12.39, 39.15], [-6.69, 6.93, 39.15], [-8.36, 8.66, 39.1], [-2.12, 10.22, 37.22], [-4.35, 9.27, 37.18], [-8.25, 10.05, 37.18], [-6.11, 11.02, 37.13], [-8.46, 8.61, 35.31], [-6.67, 6.88, 35.12], [-5.93, 12.35, 35.17], [-4.45, 7.89, 35.16], [-6.06, 10.96, 33.24], [-8.22, 9.85, 33.28], [-4.35, 9.28, 33.23], [-2.22, 10.28, 32.97], [-4.62, 8.05, 31.25], [-5.99, 12.36, 31.19], [-6.83, 7.16, 31.08], [-8.46, 8.78, 31.18], [1.07, 4.1, 53.29], [-1.1, 3.4, 52.51], [-0.47, 8.93, 52.5], [-2.99, 4.97, 53.01], [-0.6, 7.12, 51.04], [1.12, 5.28, 51.08], [-2.76, 6.18, 50.99], [-1.36, 1.62, 50.9], [-2.89, 4.79, 49.05], [-0.44, 8.5, 48.99], [-1.24, 3.03, 49.0], [0.91, 4.01, 48.97], [-1.43, 1.66, 47.09], [-2.79, 6.15, 47.03], [1.11, 5.37, 47.03], [-0.56, 7.11, 46.99], [1.0, 3.99, 45.11], [-1.23, 3.03, 45.07], [-0.45, 8.49, 45.07], [-2.99, 4.78, 45.01], [-0.65, 7.12, 43.14], [1.11, 5.37, 43.09], [-2.79, 6.15, 43.09], [-1.34, 1.65, 43.04], [-2.9, 4.77, 41.17], [-0.45, 8.49, 41.12], [-1.23, 3.03, 41.12], [0.91, 4.0, 41.07], [-1.43, 1.66, 39.2], [-2.79, 6.15, 39.15], [1.11, 5.37, 39.15], [-0.56, 7.11, 39.1], [1.0, 3.99, 37.22], [-1.23, 3.03, 37.18], [-0.45, 8.49, 37.18], [-2.99, 4.78, 37.13], [-0.66, 7.16, 35.24], [1.13, 5.45, 35.27], [-2.79, 6.16, 35.18], [-1.31, 1.7, 35.18], [-2.87, 4.84, 33.19], [-0.45, 8.56, 33.25], [-1.16, 3.13, 33.29], [1.01, 4.06, 33.22], [-1.29, 1.94, 31.25], [-2.67, 6.52, 31.28], [1.23, 5.88, 31.77], [-0.36, 7.29, 31.07], [-9.84, 11.9, 53.29], [-7.34, 15.88, 52.51], [2.65, 2.69, 52.5], [-9.22, 17.45, 53.01], [-11.51, 14.91, 51.04], [-9.79, 13.07, 51.08], [-13.67, 13.98, 50.99], [-7.6, 14.1, 50.9], [-9.13, 17.26, 49.05], [-11.36, 16.29, 48.99], [-7.48, 15.51, 49.0], [-10.01, 11.81, 48.97], [-7.67, 14.14, 47.09], [-13.71, 13.94, 47.03], [-9.81, 13.17, 47.03], [-11.48, 14.9, 46.99], [-9.92, 11.78, 45.11], [-7.47, 15.51, 45.07], [-11.37, 16.29, 45.07], [-9.23, 17.26, 45.01], [-11.57, 14.92, 43.14], [-9.81, 13.16, 43.09], [-13.7, 13.95, 43.09], [-7.58, 14.12, 43.04], [-9.14, 17.24, 41.17], [-11.37, 16.29, 41.12], [-7.47, 15.51, 41.12], [-10.01, 11.8, 41.07], [-7.67, 14.14, 39.2], [-13.71, 13.94, 39.15], [-9.81, 13.17, 39.15], [-11.48, 14.9, 39.1], [-9.92, 11.78, 37.22], [-7.47, 15.51, 37.18], [-11.37, 16.29, 37.18], [-9.23, 17.26, 37.13], [-11.58, 14.94, 35.25], [-9.84, 13.15, 35.2], [-13.72, 13.97, 35.24], [-7.6, 14.08, 35.2], [-9.14, 17.22, 33.35], [-11.36, 16.27, 33.18], [-7.5, 15.46, 33.29], [-10.0, 11.59, 33.26], [-7.79, 14.12, 31.38], [-13.53, 14.38, 31.85], [-9.92, 13.53, 32.09], [-11.36, 14.98, 31.06]], "largest_force_eV_per_A": 0.042}, "run_times": ["structure search with the learned potential PET-MAD and D3 (270 atoms): 706 s on 16 vCPUs (AMD EPYC).", "r²SCAN+rVV10 potentials and edges of a bulk crystal in our DFT code, 2 runs (7 to 8 atoms): 8 to 9 s each on 16 vCPUs (AMD EPYC).", "HSE06 band edges of a bulk crystal in our DFT code, 2 runs (7 to 8 atoms): 9 to 18 s each on 16 vCPUs (AMD EPYC, Intel Xeon).", "r²SCAN+rVV10 relaxation of a slab in our DFT code (270 atoms): 3,389 s on 60 vCPUs (Intel Xeon).", "r²SCAN+rVV10 single point of a slab in our DFT code (270 atoms): 660 s on 60 vCPUs (Intel Xeon).", "r²SCAN+rVV10 relaxation of a slab in our DFT code, 2 runs (126 to 144 atoms): 77 to 720 s each on 16 vCPUs (AMD EPYC, Intel Xeon).", "r²SCAN+rVV10 single point of a slab in our DFT code, 2 runs (126 to 144 atoms): 126 to 253 s each on 16 vCPUs (Intel Xeon)."]}